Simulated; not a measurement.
{"series": "O replaced by 2 X (5.5 per nm², or 3 for each (1×1) cell of the unreconstructed face), on bare monoclinic WO₃(001)", "what_changes": "the halogen X", "about": "These values are gathered from the members' own records, and the series may have further members that aren't given here. A pair of members is compared in the methods that have both. The methods disagree on it if two put it in opposite orders, each by more than any stated margin, and it's otherwise too close to tell if one is within that margin. Signs are counted likewise. A percentage is null where the mean size is within the margin. Agreement between methods doesn't show that they're right.", "quantities": [{"quantity": "the mean energy of O(surface) + 2 HX(g) → 2 X(surface) + H₂O(g), in eV", "methods_and_checks": ["r²SCAN+rVV10, on the lowest structures that a search on learned potentials and DFT's relaxations found. A mean or a change counts from the starting surface. RPBE, rev-vdW-DF2 and HSE06 are single points on the r²SCAN+rVV10 structures and lattice, and of those only rev-vdW-DF2 has dispersion. The cell keeps the untreated lattice, so a modified layer can be strained. Energies have no zero-point, thermal or spin–orbit terms, and none is a barrier. These values haven't been checked against measurements."], "members": [{"member": "F", "note": "Back bonds broken in the cell, besides those of the atoms that were exchanged: 2. Added atoms that lie beneath a neighbour: 1. Atoms other than H, N, O, S and halogens that lie over 1.2 Å from the starting places that they best match: 1 W (up to 1.3 Å).", "r²SCAN+rVV10": -0.78, "RPBE": -0.18, "rev-vdW-DF2": -0.56, "HSE06": -0.41}, {"member": "Cl", "note": "Back bonds broken in the cell, besides those of the atoms that were exchanged: 3. Added atoms that lie beneath a neighbour: 1. Atoms other than H, N, O, S and halogens that lie over 1.2 Å from the starting places that they best match: 1 W (up to 6.0 Å; 1 lifted by over 1.5 Å, and at most 3.1). DFT also reached a lower structure, which doesn't count, as WCl₄O had come off it. The lowest that doesn't count lies 0.33 eV a cell below this one (39% of the first reaction's size).", "r²SCAN+rVV10": -0.14, "RPBE": 0.59, "rev-vdW-DF2": -0.07, "HSE06": 0.24}, {"member": "Br", "note": "Back bonds broken in the cell, besides those of the atoms that were exchanged: 8. Added atoms that lie beneath a neighbour: 2. Atoms other than H, N, O, S and halogens that lie over 1.2 Å from the starting places that they best match: 8 W (up to 3.2 Å; 4 lifted by over 1.5 Å, and at most 2.9). With so many moved, another matching of the atoms could give far fewer broken and new bonds. New bonds among the surface's own atoms: 8 W–O. Its own record lists a doubt.", "r²SCAN+rVV10": -0.27, "RPBE": 0.37, "rev-vdW-DF2": -0.24, "HSE06": 0.1}], "agreement": {"margin": 0.03, "all methods": {"on_each_member's_sign": {"agree": 1, "disagree": 2}, "on_each_pair's_order": {"agree": 3, "disagree": 0}}, "RPBE against r²SCAN+rVV10": {"on_each_member's_sign": {"agree": 1, "disagree": 2}, "on_each_pair's_order": {"agree": 3, "disagree": 0}, "mean_difference": 0.657, "mean_absolute_difference_as_percent_of_the_mean_size": 165.5, "mean_absolute_difference_in_changes_between_members_as_percent_of_their_mean_size": 20.3}, "rev-vdW-DF2 against r²SCAN+rVV10": {"on_each_member's_sign": {"agree": 3, "disagree": 0}, "on_each_pair's_order": {"agree": 3, "disagree": 0}, "mean_difference": 0.107, "mean_absolute_difference_as_percent_of_the_mean_size": 26.9, "mean_absolute_difference_in_changes_between_members_as_percent_of_their_mean_size": 29.7}, "HSE06 against r²SCAN+rVV10": {"on_each_member's_sign": {"agree": 1, "disagree": 2}, "on_each_pair's_order": {"agree": 3, "disagree": 0}, "mean_difference": 0.373, "mean_absolute_difference_as_percent_of_the_mean_size": 94.1, "mean_absolute_difference_in_changes_between_members_as_percent_of_their_mean_size": 1.6}}}, {"quantity": "the rise of the vacuum level over the slab's inside, in eV", "methods_and_checks": ["r²SCAN+rVV10, on the lowest structures that a search on learned potentials and DFT's relaxations found. A mean or a change counts from the starting surface. RPBE, rev-vdW-DF2 and HSE06 are single points on the r²SCAN+rVV10 structures and lattice, and of those only rev-vdW-DF2 has dispersion. The cell keeps the untreated lattice, so a modified layer can be strained. Energies have no zero-point, thermal or spin–orbit terms, and none is a barrier. These values haven't been checked against measurements. A rebuilt layer's shift of levels depends on the structure that its search ended in, which all the methods share. In 76 such layers a second search moved it by a mean 22% (0.24 eV) in r²SCAN+rVV10, and by up to 2 eV, with a change of sign. It moved 78 plain overlayers' shifts by a mean 4%, and seven of those by 0.05 to 0.5 eV."], "members": [{"member": "F", "r²SCAN+rVV10": 0.95, "RPBE": 0.9, "rev-vdW-DF2": 0.89, "HSE06": 1.04}, {"member": "Cl", "r²SCAN+rVV10": 0.17, "RPBE": 0.22, "rev-vdW-DF2": 0.1, "HSE06": 0.17}, {"member": "Br", "note": "Its own record lists a doubt.", "r²SCAN+rVV10": 0.09, "RPBE": -0.03, "rev-vdW-DF2": -0.18, "HSE06": 0.12}], "agreement": {"margin": 0.03, "all methods": {"on_each_member's_sign": {"agree": 2, "disagree": 1}, "on_each_pair's_order": {"agree": 3, "disagree": 0}}, "RPBE against r²SCAN+rVV10": {"on_each_member's_sign": {"agree": 2, "disagree": 0, "too_close_to_tell": 1}, "on_each_pair's_order": {"agree": 3, "disagree": 0}, "mean_difference": -0.04, "mean_absolute_difference_as_percent_of_the_mean_size": 18.2, "mean_absolute_difference_in_changes_between_members_as_percent_of_their_mean_size": 19.8}, "rev-vdW-DF2 against r²SCAN+rVV10": {"on_each_member's_sign": {"agree": 2, "disagree": 1}, "on_each_pair's_order": {"agree": 3, "disagree": 0}, "mean_difference": -0.133, "mean_absolute_difference_as_percent_of_the_mean_size": 33.1, "mean_absolute_difference_in_changes_between_members_as_percent_of_their_mean_size": 24.4}, "HSE06 against r²SCAN+rVV10": {"on_each_member's_sign": {"agree": 3, "disagree": 0}, "on_each_pair's_order": {"agree": 3, "disagree": 0}, "mean_difference": 0.04, "mean_absolute_difference_as_percent_of_the_mean_size": 9.9, "mean_absolute_difference_in_changes_between_members_as_percent_of_their_mean_size": 10.5}}}, {"quantity": "the energy to take off WO₂X₂(g), in eV", "methods_and_checks": ["r²SCAN+rVV10. Each value is one local removal from the lowest structure that a search found, with ligands from within 5 Å. What stays behind was only relaxed, so a value is an upper bound, and can jump by several eV between members with the atom that was within reach and how well its hole heals. All the methods share those structures, so their agreement doesn't make such a jump a trend in etching. None has been checked against a measurement. RPBE, rev-vdW-DF2 and HSE06 are single points on the r²SCAN+rVV10 structures and lattice, and of those only rev-vdW-DF2 has dispersion. The cell keeps the untreated lattice, so a modified layer can be strained. Energies have no zero-point, thermal or spin–orbit terms, and none is a barrier."], "members": [{"member": "F", "note": "Bonds cut: 2 W–O. It had 4 of its 4 ligands already.", "r²SCAN+rVV10": 2.14, "RPBE": -0.08, "rev-vdW-DF2": 1.57, "HSE06": 1.05}, {"member": "Cl", "note": "Bonds cut: 4 W–O. It had 4 of its 4 ligands already.", "r²SCAN+rVV10": 2.99, "RPBE": -0.85, "rev-vdW-DF2": 2.38, "HSE06": 1.08}, {"member": "Br", "note": "Bonds cut: 4 W–O. It had 4 of its 4 ligands already. Its own record lists a doubt.", "r²SCAN+rVV10": 1.85, "RPBE": -0.91, "rev-vdW-DF2": 1.58, "HSE06": 0.43}], "agreement": {"margin": 0.03, "all methods": {"on_each_member's_sign": {"agree": 0, "disagree": 3}, "on_each_pair's_order": {"agree": 1, "disagree": 1, "too_close_to_tell": 1}}, "RPBE against r²SCAN+rVV10": {"on_each_member's_sign": {"agree": 0, "disagree": 3}, "on_each_pair's_order": {"agree": 2, "disagree": 1}, "mean_difference": -2.94, "mean_absolute_difference_as_percent_of_the_mean_size": 126.4, "mean_absolute_difference_in_changes_between_members_as_percent_of_their_mean_size": 142.1}, "rev-vdW-DF2 against r²SCAN+rVV10": {"on_each_member's_sign": {"agree": 3, "disagree": 0}, "on_each_pair's_order": {"agree": 2, "disagree": 0, "too_close_to_tell": 1}, "mean_difference": -0.483, "mean_absolute_difference_as_percent_of_the_mean_size": 20.8, "mean_absolute_difference_in_changes_between_members_as_percent_of_their_mean_size": 29.8}, "HSE06 against r²SCAN+rVV10": {"on_each_member's_sign": {"agree": 3, "disagree": 0}, "on_each_pair's_order": {"agree": 2, "disagree": 0, "too_close_to_tell": 1}, "mean_difference": -1.47, "mean_absolute_difference_as_percent_of_the_mean_size": 63.3, "mean_absolute_difference_in_changes_between_members_as_percent_of_their_mean_size": 71.9}}}]}